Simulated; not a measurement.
{"formula": "Sr4Pd4Si3", "space_group": "C2/c", "property": "plasma frequency and Fermi velocity", "method": {"name": "r²SCAN", "program": "The DFT code and BoltzTraP2 26.3.1", "known_error": "In our tests on 28 metals, its plasma frequencies missed the measured ones by 13% in the median and were mostly too high, most of all in the magnets Fe and FeSn, at 1.7 and 2.6 times the measured."}, "notes": ["BoltzTraP2 interpolated the bands from 2342 irreducible k-points. The sums over the Fermi surface are at 300 K, without spin–orbit coupling. The plasma frequency is Drude's, unscreened. All electrons are taken to have one mean free path λ, which isn't calculated. Correlations that make electrons heavier are left out."], "structure": {"cell": {"a": 21.85, "b": 6.058, "c": 7.984, "beta": 110.2}, "sites": [["Sr", "8f", 0.0693, 0.1264, 0.1791], ["Sr", "8f", 0.1697, 0.383, 0.9142], ["Pd", "8f", 0.0581, 0.3702, 0.5296], ["Pd", "8f", 0.2208, 0.139, 0.3296], ["Si", "4e", 0, 0.6001, 0.25], ["Si", "8f", 0.1805, 0.1253, 0.5829]], "relaxed_in": "r²SCAN", "starting_structure": "a guess, made by putting other elements into another crystal's structure, and relaxing or resizing it with learned potentials"}, "values": {"plasma_frequency_eV": 2.23, "rms_fermi_velocity_1e5_m_per_s": 3.3, "resistivity_times_mean_free_path_1e-16_ohm_m2": 35.9, "lowest_plasma_frequency_eV": 1.8, "highest_plasma_frequency_eV": 2.9, "resistivity_times_mean_free_path_along_best_axis_1e-16_ohm_m2": 23.3, "resistivity_times_mean_free_path_along_worst_axis_1e-16_ohm_m2": 49.8}, "ground_state": {"method": "r²SCAN", "program": "dft", "energy_above_hull_meV_per_atom": 43, "magnetic_order": "none"}, "notes_on_the_results": {"notes": ["The plasma frequency is 2.90 eV at 22° from c, 1.81 at 21° from [101] and 1.80 along b, with a root mean square of 2.23. On their own k-mesh, these sums have 0.39 states per eV and atom at the Fermi level.", "The resistivity times λ is 23.3 × 10⁻¹⁶ Ω m² at 22° from c, 48.5 along b and 49.8 at 21° from [101], with a harmonic mean of 35.9."]}, "run_times": {"this_property": ["r²SCAN single point with band energies, 13 runs (22 atoms, 120 k-points): from 32 s (bands at 128 k-points) to 2.3 min (bands at 320 k-points) on 16 vCPUs, summing to 16 min.", "BoltzTraP2, band interpolation and Boltzmann transport, 5 runs (22 atoms, 7 bands): from 3 s (58 irreducible k-points) to 33 s (2,342 irreducible k-points) on 4 vCPUs (AMD EPYC), summing to 48 s.", "Together these used 4.3 vCPU-hours."]}}